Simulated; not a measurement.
{"formula": "Ni9Ga2S2", "space_group": "I-4m2", "property": "Bader charges", "method": {"name": "r²SCAN, with Bader's analysis of the density", "program": "our DFT code", "known_error": "In our tests on over 100 crystals, our DFT code's and VASP's mean charges of an element differed by 0.01 e in the median, and by about 0.3 e at most, in perchlorates, where our DFT code's match a calculation with all the electrons."}, "notes": ["Sites are numbered by element in the order of the structure's list, and are given only where an element's atoms differ by 0.05 e or more.", "A Bader charge is not an oxidation state: in a salt it's usually smaller, and in an alloy it also counts how the atoms share the space.", "Our own script averages the atoms' charges, and gives any maximum of the density on a bond between two like atoms of a non-metal or metalloid to those atoms.", "Electrons between the atoms, as in an electride, count as an atom's unless the density has a maximum there."], "caution": "The crystal's structure or ground state is in some doubt; see the notes after the results.", "values": {"mean_charges_e": {"Ni": 0.05, "Ga": 0.45, "S": -0.67}, "charges_of_unlike_sites_e": {"Ni1": 0.51, "Ni2": 0.12, "Ni3": -0.16, "Ni4": 0.15, "Ni5": -0.15}, "mean_basin_volumes_Å3": {"Ni": 11.1, "Ga": 11.1, "S": 16.7}}, "structure": {"cell": {"a": 3.573, "c": 24.391}, "sites": [["Ni", "2a", 0, 0, 0], ["Ni", "4e", 0, 0, 0.106], ["Ni", "4e", 0, 0, 0.2499], ["Ni", "4e", 0, 0, 0.3943], ["Ni", "4f", 0, 0.5, 0.1793], ["Ga", "4f", 0, 0.5, 0.6783], ["S", "4f", 0, 0.5, 0.0532]], "relaxed_in": "r²SCAN", "starting_structure": "a guess, made by putting other elements into another crystal's structure, and relaxing or resizing it with learned potentials"}, "ground_state": {"method": "r²SCAN", "program": "our DFT code", "energy_above_hull_meV_per_atom": 5, "magnetic_order": "ferrimagnetic", "kind_of_order_is_decided_in_this_method": false}, "notes_on_the_results": {"notes": ["The remaining notes are on the crystal's structure and ground state.", "The magnetic order is undecided, since the lowest states are too close to rank with confidence. DFT often gives a metal weak moments that the real one lacks, so this one's may not be real."]}, "run_times": {"this_property": ["Our DFT code, r²SCAN single point with Bader charges (13 atoms, 675 k-points, spin-polarised): 1.8 min on 16 vCPUs (AMD EPYC)."]}}